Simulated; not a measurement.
{"what": "One Ar atom of 25 eV hits a rearranged form of amorphous SiO₂ with F, along the normal, as an ion from a plasma would", "aimed_at": "point 1 of an evenly scattered sequence", "series": "Other records change one of the energy, the projectile, the angle, the aim and the surface.", "method": "Born–Oppenheimer dynamics on r²SCAN forces from plane-wave PAW DFT in VASP, at a cutoff of 400 eV, with the PAW files O_GW_new, Si_GW, H_GW, F_GW_new and Ar_GW, the Γ point, Gaussian smearing of 0.08 eV and no dipole correction. Our script moved the atoms by velocity Verlet, with a varying time step. The slab was relaxed in r²SCAN, to forces of 0.12 eV/Å, and starts at rest, with no thermal or zero-point motion. The Ar arrives as a neutral atom with 25 eV far from the surface, and stands for an ion that has been neutralised on its way in. The atoms at the slab's back are on weak springs, with friction and a mass of at least 16 daltons, so that they take up the shock as a deep solid would. Atoms over 6.8 Å to the side of the first contact have a weaker friction, which takes up what would have spread sideways, unless the projectile has touched them or they're off their sites. Spin-polarised states are tried as atoms come loose. They're also tried every 70 steps while a bond is broken. If a trial's state is lower, and the atom or group that gains the moment is loose, that gets the difference back as motion, having been pulled back by too high a state. Otherwise the difference is lost. Whatever comes clear of the slab is taken out of the cell, and its energy is corrected for the rest of its way by calculating it and the slab apart. The run ends 60 fs after the last atom had 1 eV or was on its way out, or at a limit of time or steps. It goes on for up to 510 fs after the hardest collision while a halogen, or a projectile heavier than He, is driven in and most of the energy is potential, since it may then rebound. If a bond has changed, an atom other than H is over 2 Å from its place, or the slab has gained or lost an atom, it's then relaxed with its back held, which is a sudden quench.", "surface": "The slab was cut from a glass that the learned potential PET-MAD-S 1.6 quenched from the melt, and that r²SCAN+rVV10 relaxed to zero stress. Its lower part is held, and the cut bonds there are capped with H or OH. That potential chose which silanols to condense, and annealed the top, and r²SCAN+rVV10 then chose among several forms. F took the place of every silanol's OH, and one Si bears two. This is one patch of 1.5 nm² of one glass, whose sites differ from each other and from other patches'. It has strained small rings, and hollows about 5 Å deep. Its highest filled level lies at its back. All that, and any count in its name, describes the surface as it was first made. A further search with nothing added, on learned potentials and then in DFT, found a rearranged form, which is the start here. Its energy against the first, in eV a cell, is -1.61 in r²SCAN+rVV10, -1.81 in RPBE and -1.60 in rev-vdW-DF2. Back bonds broken: 3 Si–O. New ones: 3 Si–O. A real surface needn't have this form. For this impact it was repeated sideways, to 2 times the area. The cell is Si₅₈O₁₀₈F₁₂H₁₂, over 290 Å², and 10.7 Å thick. Here only 38 atoms count as its back, and the rest are free.", "known_errors": "This is one trajectory, and no yield or mean. The first collision changes smoothly with the aim and the energy, but what leaves and what damage stays can change wholly with a shift of a few tenths of an Å, as a real surface's vibrations would bring. The surface is undamaged, where one under a plasma is soon disordered. The electrons stay in their ground state, so an ion's neutralisation energy and any heating of the electrons are left out. Along the part of its path that lies no more than 1 Å outside the slab, Lindhard and Scharff's formula puts the projectile's loss to them at 1.3 eV (5% of its energy), which is only a rough guide for so slow an atom, and ignores the slab's gap, which should lessen it. The usual cells' sizes and frictions were tested with the learned potential NEP89 and a ZBL repulsion, on 780 impacts of Ar at 25 to 75 eV on 13 surfaces, against cells of about 800 to 1,500 atoms, which for the amorphous ones were wider but no deeper. The projectile's fate was the same in 97%, and the energy that it kept differed by a mean 0.4% of the impact's. Where either cell lost an atom off its top, both lost as many in about 70%. The counts of broken bonds differed by 28% of their mean. This sort of impact hasn't been checked against measurements.", "doubts": ["Some of these results are doubtful; see the notes after them."], "depths": "Depths count down from the host's top, which is the highest atom of its own elements in the slab at rest, outside any loose molecule, and are negative above that. Bonds are judged by distance.", "first_atoms_near_the_line_of_flight_in_r²SCAN": [{"atom": "F", "depth_Å": 1.39, "off_the_line_by_Å": 0.56, "bonded_to": "1 Si", "its_shortest_bond_Å": 1.57, "Bader_charge_e": -0.83}, {"atom": "Si", "depth_Å": 2.26, "off_the_line_by_Å": 0.92, "bonded_to": "3 O and 1 F", "its_shortest_bond_Å": 1.57, "Bader_charge_e": 3.24}, {"atom": "O", "depth_Å": 3.13, "off_the_line_by_Å": 1.32, "bonded_to": "2 Si", "its_shortest_bond_Å": 1.61, "Bader_charge_e": -1.6}, {"atom": "O", "depth_Å": 3.16, "off_the_line_by_Å": 1.89, "bonded_to": "2 Si", "its_shortest_bond_Å": 1.62, "Bader_charge_e": -1.62}], "outcome_in_r²SCAN": "The Ar is reflected, and keeps 0.60 eV (2.4% of its energy). Nothing else leaves within 569 fs. Once relaxed, atoms of the slab that have moved by over 1 Å: 1 Si and 1 F (the deepest began 2.3 Å beneath the host's top). The furthest move is 3.39 Å. Bonds between its remaining atoms that are broken: 1 Si–F. New ones: 1 Si–O and 1 Si–F (1.66 to 1.80 Å).", "the_trajectory_in_r²SCAN": {"fs": 569, "steps": 223, "the_projectile's_greatest_depth_Å": 1.29, "its_closest_approaches_Å": {"F": 1.61, "O": 2.25, "Si": 1.89}, "what_came_clear": [{"what": "Ar", "through": "the top", "clear_after_fs": 509, "kinetic_energy_far_away_eV": 0.6, "degrees_from_the_normal": 52, "turned_by_degrees": 128, "cost_of_the_rest_of_its_way_when_taken_out_eV": 0.01}], "greatest_kinetic_energy_of_one_of_the_slab's_atoms_eV": {"O": {"in_the_trajectory": 8.51, "from_a_head-on_collision_of_two_free_atoms": 20.42}, "Si": {"in_the_trajectory": 1.68, "from_a_head-on_collision_of_two_free_atoms": 24.24}, "F": {"in_the_trajectory": 14.96, "from_a_head-on_collision_of_two_free_atoms": 21.84}}, "where_the_energy_is_at_the_end_eV": {"the_motion_of_all_that_left": 0.6, "the_motion_of_all_that_stayed": 3.28, "potential_energy": 6.81, "taken_up_by_friction": 15.28, "lost_by_the_total's_error": -0.98}, "some_steps": {"columns": ["fs", "the projectile's depth, Å", "its kinetic energy, eV", "its nearest atom, Å", "the slab's kinetic energy, eV", "the potential energy, eV"], "rows": [[1.2, -1.81, 25.02, "F 3.25", 0.0, -0.02], [7.1, -1.16, 24.88, "F 2.61", 0.0, 0.13], [13.1, -0.52, 22.96, "F 2.00", 0.07, 1.95], [19.8, 0.12, 12.7, "F 1.61", 3.8, 8.56], [30.8, 0.7, 4.07, "Si 1.93", 15.47, 5.44], [48.0, 1.15, 2.17, "Si 2.14", 13.11, 9.64], [67.3, 1.28, 2.17, "O 2.56", 7.53, 15.24], [164.5, 0.66, 0.61, "F 3.11", 9.27, 12.35], [271.0, -0.43, 0.63, "F 3.06", 7.91, 9.61], [379.7, -1.56, 0.61, "F 3.31", 5.2, 9.33], [487.6, -2.72, 0.61, "F 3.46", 4.16, 7.76], [529.6, null, null, null, 3.79, 7.13]]}}, "the_hardest_collision": {"about": "The step with the greatest force on the projectile, before anything had left. Its potential energy counts from the slab at rest and the projectile far away, and is a single point in each method on r²SCAN's structures.", "fs": 19.8, "depth_Å": 0.12, "nearest_atom": "F", "distance_Å": 1.61, "r²SCAN_force_eV_per_Å": 26.9, "the_projectile's_kinetic_energy_eV": 12.7, "potential_energy_eV": {"r²SCAN": 8.56, "r²SCAN+rVV10": 8.44, "PBEsol": 8.06, "RPBE": 8.86}, "the_methods'_spread": "0.80 eV, which is 3% of the impact's energy"}, "afterwards": {"about": "The slab was relaxed in r²SCAN to forces of 0.07 eV/Å, which can leave a few tenths of an eV of strain. The lasting energy is that of this slab, and of each atom or group that was taken out, relaxed and at rest, over the untouched slab's and the free projectile's. The other methods' are single points on r²SCAN's structures.", "lasting_energy_eV (negative is downhill)": {"r²SCAN": 3.64, "r²SCAN+rVV10": 3.62, "PBEsol": 3.3, "RPBE": 3.48}, "methods_on_its_sign": "they agree", "starting_places_with_no_like_atom_within_1_Å": "1 Si and 1 F", "the_furthest_moves_of_over_1_Å": ["F from 0.36 -0.43 -1.39 to 0.60 -0.81 -4.75", "Si from 0.29 0.87 -2.26 to 0.12 1.79 -2.77"]}, "starting_structure": {"about": "36 atoms at and beneath the first contact, relaxed in r²SCAN. All places are in Cartesian Å, with x and y from the aim, and z from the host's top. The line of flight crosses x = y = 0 at z = 2.78.", "cell": [[11.864, 12.041, 0.0], [-12.232, 12.041, 0.0], [0.0, 0.0, 24.7]], "r²SCAN_gap_on_these_k-points_eV": 6.52, "atoms": ["F 4.53 1.48 0.84", "F 0.33 4.23 0.21", "O 2.47 2.71 0.00", "F -3.18 -2.47 0.00", "F 0.85 -3.90 -0.19", "Si 3.93 2.18 -0.43", "Si 1.18 3.33 -0.76", "O -1.56 -4.11 -1.17", "O 0.21 2.14 -1.27", "Si -2.95 -3.28 -1.33", "F 0.36 -0.43 -1.39", "Si 0.03 -4.22 -1.49", "O 3.81 1.10 -1.64", "O 1.75 4.20 -1.99", "Si 0.29 0.87 -2.26", "O -2.91 -2.21 -2.56", "O 0.44 -3.18 -2.65", "O -1.08 0.76 -3.13", "Si 3.25 0.81 -3.13", "O 1.63 0.96 -3.16", "O -3.22 2.38 -3.39", "O 3.68 -0.69 -3.55", "O 3.67 -3.30 -3.79", "O -2.25 -4.27 -3.90", "Si -2.48 -2.68 -4.05", "Si -1.85 1.82 -4.07", "O 3.90 1.86 -4.19", "Si 0.32 -2.80 -4.21", "O -0.73 2.95 -4.32", "O -1.07 -1.99 -4.44", "Si 3.19 -1.93 -4.48", "O 1.57 -1.85 -4.59", "Si -0.68 4.52 -4.67", "O 0.31 -4.16 -5.13", "O -2.38 1.22 -5.46", "O -0.77 0.17 -7.22"]}, "notes_on_the_results": {"doubts": ["The total energy rose by up to 0.99 eV (4% of the impact's energy)."]}, "run_times": ["r²SCAN relaxation in VASP, 2 runs (190 atoms): 3,731 to 4,796 s each on 32 vCPUs (AMD EPYC, Intel Xeon).", "single points of a free atom or molecule in VASP, in several spin states (r²SCAN) (1 atoms): 32 s on 16 vCPUs (AMD EPYC).", "a leg of a r²SCAN trajectory in VASP, 5 runs (191 atoms): 6,115 to 7,534 s each on 32 vCPUs (AMD EPYC, Intel Xeon).", "single points in VASP (r²SCAN, r²SCAN+rVV10, PBEsol, RPBE), 3 runs (190 to 191 atoms): 597 to 1,447 s each on 32 vCPUs (AMD EPYC).", "single points of a free atom or molecule in VASP, in several spin states (r²SCAN, r²SCAN+rVV10, PBEsol, RPBE) (1 atoms): 54 s on 16 vCPUs (AMD EPYC).", "r²SCAN relaxation in VASP, after an impact (190 atoms): 4,507 s on 32 vCPUs (AMD EPYC).", "r²SCAN single point in VASP, with Bader's charges by critic2 (190 atoms): 680 s on 32 vCPUs (AMD EPYC)."]}